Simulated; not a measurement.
{"material": "amorphous Si₆₃La₂₇Sc₁₀ oxynitride with 20% N", "family": "silicate, aluminate and oxynitride glasses", "design": {"Al": 0, "Mg": 0, "Sr": 0, "La": 27, "Y": 0, "Sc": 10, "Ta": 0, "Ti": 0, "nitrogen": 20}, "nominal_atomic_percent": {"Si": 23.77, "La": 10.19, "Sc": 3.77, "O": 49.81, "N": 12.45}, "method": "One small cell of this glass, which a learned potential quenched from the melt. r²SCAN in the DFT code relaxed the atoms without spin, in a cell whose volume the potential had set, and HSE06 was run on the result. A gap lies between a cell's highest filled and lowest empty levels at Γ, so tail and defect states count. The formation energy is from the elements' crystals and O₂ and N₂ molecules, with no correction. The quench is many orders of magnitude faster than any real melt's, and the glass has no hydrogen or pores, so a deposited film may be denser or lighter. This composition may crystallise, unmix or lose nitrogen when it is really melted.", "check_against_measurements": "None of these values has been checked against measurements.", "atoms_in_the_cell": {"La": 9, "N": 10, "O": 41, "Sc": 3, "Si": 19}, "shows_crystalline_order": false, "formation_energy_ev_per_atom": -2.864, "r2scan_gap_ev": 3.516, "hse06_gap_ev": 4.772, "relaxation": {"converged": true, "steps": 7, "energy_change_ev": -0.15, "largest_force_left_ev_per_angstrom": 0.053}, "structure_from_the_learned_potential": {"cubic_cell_side_angstrom": 10.446, "positions_angstrom": {"La": [[7.814, 1.526, 7.828], [0.087, 9.243, 2.726], [3.915, 7.132, 5.631], [2.585, 4.088, 0.689], [8.596, 3.419, 4.259], [0.748, 1.338, 9.297], [0.484, 6.892, 8.801], [6.687, 8.198, 8.253], [6.442, 7.442, 1.522]], "N": [[4.569, 3.889, 9.895], [7.662, 10.243, 9.676], [8.827, 5.565, 7.941], [10.254, 4.476, 5.729], [1.884, 8.069, 7.014], [4.4, 2.43, 7.422], [1.978, 0.424, 2.756], [3.628, 1.38, 4.92], [1.615, 2.454, 6.642], [2.56, 3.297, 3.201]], "O": [[6.891, 3.12, 6.177], [6.012, 7.029, 3.72], [9.388, 2.929, 8.976], [7.995, 8.668, 4.603], [1.149, 7.187, 4.401], [0.384, 9.527, 5.14], [8.057, 5.952, 2.0], [2.347, 5.068, 5.811], [9.928, 7.281, 6.406], [2.532, 5.894, 2.45], [4.612, 3.945, 5.152], [6.525, 0.331, 4.043], [2.27, 8.487, 1.66], [4.45, 0.083, 2.6], [7.204, 4.122, 9.509], [3.191, 1.604, 9.966], [6.993, 10.034, 6.645], [9.936, 0.596, 7.574], [3.392, 9.087, 4.566], [5.285, 2.544, 3.117], [2.734, 0.222, 7.249], [10.262, 10.126, 0.361], [1.004, 2.407, 1.206], [8.652, 0.963, 5.195], [2.375, 9.366, 9.422], [2.154, 6.344, 10.427], [1.256, 4.68, 8.237], [9.002, 8.026, 9.547], [0.189, 6.939, 1.587], [6.289, 7.339, 6.197], [4.37, 8.527, 7.699], [6.635, 1.046, 1.472], [8.329, 8.884, 1.536], [5.208, 9.554, 0.268], [8.163, 5.937, 5.082], [5.479, 4.92, 7.574], [10.183, 4.647, 2.731], [5.745, 1.424, 9.444], [9.628, 5.071, 0.041], [0.127, 2.049, 3.837], [5.884, 6.4, 9.81]], "Sc": [[0.21, 0.976, 5.78], [1.36, 5.116, 4.015], [3.187, 10.057, 0.74]], "Si": [[0.792, 8.055, 5.736], [4.421, 2.368, 9.177], [8.789, 4.431, 9.164], [1.89, 6.957, 1.437], [1.394, 2.045, 2.771], [8.86, 9.352, 0.04], [3.95, 2.867, 4.075], [5.769, 1.024, 2.823], [3.11, 1.652, 6.554], [7.559, 10.189, 5.151], [1.284, 4.144, 6.703], [9.271, 5.742, 6.356], [6.31, 0.295, 0.048], [9.558, 5.629, 1.595], [3.262, 0.049, 3.834], [2.882, 9.144, 7.879], [5.387, 3.606, 6.572], [5.764, 4.88, 9.234], [7.145, 7.239, 4.851]]}}, "structure_relaxed_by_dft": {"cubic_cell_side_angstrom": 10.446, "positions_angstrom": {"La": [[7.783, 1.523, 7.82], [0.104, 9.214, 2.747], [3.919, 7.131, 5.664], [2.649, 4.078, 0.743], [8.638, 3.431, 4.226], [0.721, 1.412, 9.312], [0.48, 6.891, 8.829], [6.735, 8.167, 8.255], [6.495, 7.485, 1.505]], "N": [[4.586, 3.879, 9.887], [7.677, 10.245, 9.693], [8.791, 5.606, 7.95], [10.23, 4.456, 5.748], [1.902, 8.045, 7.003], [4.397, 2.429, 7.432], [1.936, 0.43, 2.801], [3.622, 1.359, 4.923], [1.616, 2.449, 6.652], [2.547, 3.29, 3.221]], "O": [[6.874, 3.114, 6.17], [6.039, 7.015, 3.693], [9.381, 2.955, 8.924], [7.985, 8.667, 4.609], [1.083, 7.212, 4.375], [0.383, 9.53, 5.169], [8.094, 5.979, 1.952], [2.299, 5.087, 5.79], [9.947, 7.267, 6.436], [2.557, 5.921, 2.478], [4.576, 3.944, 5.171], [6.526, 0.32, 4.036], [2.303, 8.484, 1.628], [4.42, 0.089, 2.6], [7.203, 4.114, 9.503], [3.187, 1.606, 9.972], [6.975, 10.03, 6.644], [9.937, 0.604, 7.597], [3.385, 9.05, 4.534], [5.271, 2.538, 3.138], [2.722, 0.203, 7.231], [10.303, 10.083, 0.328], [1.004, 2.415, 1.21], [8.652, 0.956, 5.209], [2.41, 9.351, 9.408], [2.2, 6.313, 10.425], [1.235, 4.692, 8.22], [8.936, 7.993, 9.61], [0.219, 6.944, 1.544], [6.284, 7.313, 6.195], [4.381, 8.518, 7.684], [6.605, 1.047, 1.482], [8.356, 8.944, 1.579], [5.203, 9.566, 0.261], [8.174, 5.952, 5.077], [5.483, 4.919, 7.57], [10.203, 4.658, 2.697], [5.744, 1.419, 9.443], [9.647, 5.066, 0.016], [0.092, 2.079, 3.824], [5.895, 6.402, 9.813]], "Sc": [[0.21, 0.97, 5.82], [1.35, 5.159, 4.012], [3.198, 10.043, 0.685]], "Si": [[0.784, 8.057, 5.743], [4.42, 2.361, 9.183], [8.777, 4.443, 9.153], [1.918, 6.952, 1.419], [1.372, 2.059, 2.77], [8.874, 9.352, 0.057], [3.933, 2.86, 4.097], [5.741, 1.01, 2.834], [3.114, 1.637, 6.562], [7.549, 10.189, 5.158], [1.275, 4.136, 6.705], [9.258, 5.744, 6.365], [6.317, 0.306, 0.047], [9.588, 5.636, 1.555], [3.242, 0.027, 3.843], [2.896, 9.133, 7.861], [5.381, 3.605, 6.575], [5.766, 4.888, 9.234], [7.139, 7.235, 4.847]]}}, "run_times": ["a learned potential's quench at 7 K/ps in LAMMPS, 4 melts to a run, 4 runs (400 to 403 atoms): 2,684 to 2,758 s each on 4 vCPUs (Intel Xeon).", "a learned potential's quench of 6 small cells in LAMMPS (82 atoms): 300 s on 4 vCPUs (AMD EPYC).", "r²SCAN relaxation, 6 runs (77 to 82 atoms): 40 to 132 s each on 16 vCPUs (AMD EPYC, Intel Xeon).", "r²SCAN single point, 6 runs (77 to 82 atoms): 7 to 20 s each on 16 vCPUs (AMD EPYC, Intel Xeon).", "HSE06 single point, 6 runs (77 to 82 atoms): 17 to 31 s each on 16 vCPUs (AMD EPYC, Intel Xeon)."]}